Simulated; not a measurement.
{"subject": "Segregation of B to the (11-23)[1-100] symmetric tilt boundary of Ru (hcp)", "series": ["Guests at the (11-23)[1-100] symmetric tilt boundary of Ru (hcp), in which the guest changes", "B at the grain boundaries of Ru (hcp), in which the boundary changes", "B at the (11-23)[1-100] symmetric tilt boundary of hcp metals, in which the host changes"], "method": "Plane-wave PAW r²SCAN, at a cutoff of 450 eV, with no spin–orbit coupling, zero-point energy or entropy. The periodic cell has 156 sites and one guest for every 0.83 nm² of the boundary, 9.2 Å from its images. Its size is fixed, and its second boundary, whose atoms are held, is 13.0 Å away. The learned potential PET-MAD proposed forms at the boundary from 64 starts. r²SCAN relaxed 6 of those forms, mostly the likeliest to be lowest. The perfect crystal, in a cell of 96 sites, was searched likewise. The starts had the guest both on sites and in holes, and an atom that it replaces goes to the perfect crystal. A guest beside a vacancy wasn't tried, and a large one may lie lower there. Relaxations ran to 0.015 eV/Å, looser than the program's default, on 4 k-points with a Gaussian smearing of 0.25 eV. Each energy is a single point on 25 k-points, at a smearing of 0.15 eV, with a search for lower electronic states, extrapolated to no smearing. In those the program solves a few k-points and interpolates to the rest, which isn't its default, and the search's trials take a coarser mesh. The other cells' meshes are about as dense. The other methods are such single points on r²SCAN's lowest structures, scaled to their own volume of Ru: PBEsol (360 eV, lengths × 0.9954) and RPBE (360 eV, lengths × 1.0116). Neighbours are an element's atoms up to 1.25 times as far as its nearest. A segregation energy is a form's energy less that of the guest's lowest form in the perfect crystal, so a negative one means that the boundary binds it. Whether the guest would dissolve or precipitate isn't tested.", "known_errors": "In our tests on 14 cases in metals, twice the area moved the lowest segregation energy by 0.04 eV on average (6% of the mean size, and at most 0.20 eV), and the change in the work of separation by 0.05 eV on average (5% of the mean size, and at most 0.39 eV). Harder searches on other potentials found a form over 0.05 eV lower, in the bulk or at the boundary, in none of 40 random cases, and on the faces in 1 of 40.", "lab_check": "This sort missed its lab check, of segregation energies in metals. Differences between guests' enthalpies in one metal were off by 0.43 eV, or 139% of their measured size. The median of three of our higher-energy boundaries stood for a polycrystal. Ours is the lowest site's energy at 0 K, while a measurement is made hot, and averages over many sites.", "clean_boundary": {"method": "r²SCAN", "crystal": "hcp", "disorientation_deg": 87.18, "energy_J_m2": 1.886, "excess_volume_A": 0.29, "work_of_separation_J_m2": 5.13, "roomiest_hole_radius_A": 2.09, "roomiest_hole_radius_in_the_bulk_A": 1.89, "repeat_in_coincidence_cells": 1, "found_by": "A search of 1,621 trials on interatomic potentials, ranked by the learned PET-MAD, varied the grains' slide, the boundary's number of atoms and its repeat, at the crystal's composition. r²SCAN relaxed the lowest candidates, and this is the lowest of those that ended soundly, or the simplest that ties with it."}, "in_the_perfect_crystal": [{"form": "interstitial", "r²SCAN": {"nearest_site_of_the_clean_cell_A": 1.89, "guest_to_neighbours_A": {"Ru": [2.02, 2.02, 2.02, 2.02, 2.02, 2.02]}, "guest_Voronoi_volume_A3": 8.2, "largest_move_of_the_host_A": 0.13, "guest_Bader_charge_e": -0.12}}, {"form": "in place of Ru", "r²SCAN": {"site_without_the_guest": {"neighbours": "12 Ru at a mean 2.67 Å", "Voronoi_volume_A3": 13.5}, "guest_off_that_site_A": 0.63, "guest_to_neighbours_A": {"Ru": [2.19, 2.19, 2.45, 2.46, 2.48, 2.48]}, "guest_Voronoi_volume_A3": 12.8, "largest_move_of_the_host_A": 0.06, "guest_Bader_charge_e": -0.16, "above_the_lowest_eV": 1.07}}], "at_the_boundary": [{"form": "interstitial, on the plane", "such_places_per_nm2": 3.63, "r²SCAN": {"nearest_site_of_the_clean_cell_A": 2.07, "guest_to_neighbours_A": {"Ru": [2.14, 2.14, 2.19, 2.2, 2.24, 2.24, 2.45, 2.45]}, "guest_Voronoi_volume_A3": 9.4, "largest_move_of_the_host_A": 0.11, "guest_Bader_charge_e": -0.17, "segregation_energy_eV": -2.09}}, {"form": "interstitial, on the plane", "such_places_per_nm2": 7.26, "r²SCAN": {"nearest_site_of_the_clean_cell_A": 1.75, "guest_to_neighbours_A": {"Ru": [2.08, 2.09, 2.09, 2.28, 2.28, 2.31, 2.39]}, "guest_Voronoi_volume_A3": 10.0, "largest_move_of_the_host_A": 0.33, "guest_Bader_charge_e": -0.14, "segregation_energy_eV": -1.85}}, {"form": "in place of Ru, on the plane", "such_places_per_nm2": 7.26, "r²SCAN": {"site_without_the_guest": {"neighbours": "10 Ru at a mean 2.67 Å", "Voronoi_volume_A3": 14.6}, "guest_off_that_site_A": 1.25, "guest_to_neighbours_A": {"Ru": [2.21, 2.28, 2.31, 2.36, 2.37, 2.38, 2.4, 2.56]}, "guest_Voronoi_volume_A3": 12.0, "largest_move_of_the_host_A": 0.38, "guest_Bader_charge_e": -0.2, "segregation_energy_eV": -0.79}}, {"form": "interstitial, 1.7 Å from the plane", "such_places_per_nm2": 7.26, "r²SCAN": {"nearest_site_of_the_clean_cell_A": 1.81, "guest_to_neighbours_A": {"Ru": [2.0, 2.02, 2.02, 2.03, 2.09, 2.11]}, "guest_Voronoi_volume_A3": 8.6, "largest_move_of_the_host_A": 0.21, "guest_Bader_charge_e": -0.13, "segregation_energy_eV": -0.61}}, {"form": "in place of Ru, 1.2 Å from the plane", "such_places_per_nm2": 7.26, "r²SCAN": {"site_without_the_guest": {"neighbours": "10 Ru at a mean 2.65 Å", "Voronoi_volume_A3": 14.2}, "guest_off_that_site_A": 0.42, "guest_to_neighbours_A": {"Ru": [2.21, 2.3, 2.36, 2.36, 2.41, 2.46, 2.54, 2.69, 2.7]}, "guest_Voronoi_volume_A3": 11.7, "largest_move_of_the_host_A": 0.53, "guest_Bader_charge_e": -0.23, "segregation_energy_eV": -0.58}}], "lowest_form": {"segregation_energy_eV": {"r²SCAN": -2.09, "PBEsol": -2.26, "RPBE": -1.94}, "agreement": "The methods agree on the sign. In r²SCAN, PBEsol and RPBE the boundary binds the guest. They span 0.32 eV, or 14% of the largest."}, "cohesion": {"method": "The cell is parted at the weakest cut that was found for the clean boundary (others may be as weak) by 13 Å of vacuum, with a dipole correction, and relaxed. The change in the work of separation is the guest's energy on the faces less that in its lowest form at the boundary (Rice and Wang's measure), so a positive one strengthens it and a negative one embrittles it. This is ideal brittle parting, with no plasticity, and it matters only as far as the guest gathers there. r²SCAN relaxed 4 of the potential's forms on the faces.", "lab_check": "This sort passed its lab check, of the sign of a guest's effect on cohesion in metals. Most of those measurements are loose, and the size of the change is unchecked.", "doubts": ["Some of these results are doubtful; see the notes after them."], "with_the_guest_in_its_lowest_form_on_or_just_under_either_face": {"form": "in place of Ru, 0.8 Å beneath the outermost plane of a face, though open to the vacuum", "r²SCAN": {"site_without_the_guest": {"neighbours": "6 Ru at a mean 2.59 Å"}, "guest_off_that_site_A": 0.88, "guest_to_neighbours_A": {"Ru": [2.09, 2.09, 2.11, 2.12]}, "largest_move_of_the_host_A": 0.09, "guest_Bader_charge_e": -0.13, "change_in_work_function_eV": 0.05, "segregation_energy_eV": -2.03}, "change_in_work_of_separation_eV_per_guest": {"r²SCAN": 0.06, "PBEsol": 0.21, "RPBE": 0.21}, "at_this_coverage": {"r²SCAN": {"J_m2": 0.01, "percent_of_the_clean_work": 0.2}}, "agreement": "The methods agree on the sign. In r²SCAN, PBEsol and RPBE it raises the work of separation of the boundary. They span 0.15 eV, or 71% of the largest."}, "with_the_guest_left_where_that_cut_finds_it": {"form": "added, in the outermost plane of a face", "r²SCAN": {"guest_to_neighbours_A": {"Ru": [2.07, 2.09, 2.1, 2.12]}, "largest_move_of_the_host_A": 0.13, "guest_Bader_charge_e": -0.13, "change_in_work_function_eV": 0.14, "segregation_energy_eV": -1.98}, "change_in_work_of_separation_eV_per_guest": {"r²SCAN": 0.11, "PBEsol": 0.25, "RPBE": 0.21}, "at_this_coverage": {"r²SCAN": {"J_m2": 0.02, "percent_of_the_clean_work": 0.4}}, "agreement": "The methods agree on the sign. In r²SCAN, PBEsol and RPBE it raises the work of this parting, which isn't the easiest. They span 0.14 eV, or 56% of the largest."}, "notes_on_the_results": {"doubts": ["In r²SCAN, on the faces, the cell without the guest is magnetic, which may be an artefact."]}}, "structure": {"about": "The lowest form at the boundary, relaxed in r²SCAN, in Å, from the guest outwards. The boundary is normal to z.", "cell": [[7.025, -5.884, 0.0], [7.025, 5.884, 0.0], [0.0, 0.0, 26.038]], "atoms": "B 0.00 0.00 0.00; Ru 0.98 0.74 1.75; Ru -0.97 0.74 -1.75; Ru -0.11 -1.80 -1.25; Ru 0.12 -1.81 1.25; Ru -1.27 1.72 0.65; Ru 1.27 1.72 -0.65; Ru -2.33 -0.77 0.01; Ru 2.33 -0.77 -0.02; Ru -1.38 -0.14 2.60; Ru 1.38 -0.14 -2.60; Ru 0.17 3.27 2.04; Ru -0.16 3.27 -2.05; Ru 0.97 -1.11 3.61; Ru -0.96 -1.12 -3.61; Ru -3.47 1.73 -0.61; Ru 3.47 1.72 0.61; Ru -2.18 -2.61 2.06; Ru 2.18 -2.61 -2.06; Ru -3.71 0.74 1.68; Ru 3.71 0.74 -1.68; Ru -2.51 -2.61 -2.05; Ru 2.51 -2.61 2.04; Ru -3.31 -0.13 -2.56; Ru 3.32 -0.13 2.56; Ru 0.17 1.38 4.11; Ru -0.17 1.38 -4.11; Ru -1.13 -4.17 -0.60; Ru 1.13 -4.17 0.60; Ru -2.17 2.32 3.10; Ru 2.17 2.32 -3.11; Ru -2.53 2.33 -3.10; Ru 2.54 2.34 3.10; Ru 0.19 -3.59 3.12; Ru -0.19 -3.59 -3.12; Ru -4.56 -1.76 1.21; Ru 4.56 -1.76 -1.21; Ru 0.00 5.12 0.00; Ru -1.38 -2.03 4.56; Ru 1.38 -2.03 -4.56; Ru -4.79 -1.73 -1.22; Ru 4.80 -1.73 1.22; Ru -3.71 -1.10 3.60; Ru 3.72 -1.11 -3.61; Ru -2.15 0.44 5.05; Ru 2.16 0.44 -5.05; Ru -2.52 0.45 -5.05; Ru 2.53 0.45 5.05; Ru -5.65 0.74 -1.69; Ru 5.65 0.74 1.69; Ru -3.30 -2.03 -4.55; Ru 3.30 -2.02 4.55; Ru -0.96 3.85 -4.55; Ru 0.96 3.86 4.55; Ru 0.18 -0.50 6.03; Ru -0.17 -0.50 -6.03; Ru -4.51 1.38 4.08; Ru 4.52 1.37 -4.08; Ru 0.96 -2.97 5.55; Ru -0.96 -2.98 -5.55; Ru -1.38 2.92 5.54; Ru 1.39 2.91 -5.55; Ru -4.85 1.37 -4.09; Ru 4.86 1.37 4.09; Ru -6.05 -0.15 2.57; Ru 6.05 -0.15 -2.57; Ru -5.65 -1.11 -3.61; Ru 5.66 -1.11 3.61; Ru 0.97 1.99 6.52; Ru -0.96 1.98 -6.53; Ru -3.30 2.91 -5.54; Ru 3.30 2.91 5.54; Ru 0.19 -5.45 5.05; Ru -0.18 -5.45 -5.05; Ru -2.16 -1.42 7.01; Ru 2.17 -1.42 -7.01; Ru -4.51 -0.50 6.03; Ru 4.51 -0.50 -6.03; Ru -2.51 -1.42 -7.01; Ru 2.52 -1.42 7.01; Ru -1.38 1.06 7.50; Ru 1.39 1.06 -7.50; Ru -1.37 -3.90 6.52; Ru 1.38 -3.90 -6.52; Ru -4.85 -0.50 -6.03; Ru -3.72 1.99 6.52; Ru 4.86 -0.50 6.03; Ru 3.72 1.99 -6.52; Ru -3.30 1.06 -7.50; Ru 3.30 1.06 7.50; Ru 0.18 4.46 7.01; Ru -0.17 4.46 -7.01; Ru 0.19 -2.35 8.00; Ru -0.18 -2.36 -8.00; Ru 0.97 0.11 8.49; Ru -0.96 0.11 -8.49; Ru 0.96 -4.83 7.50; Ru -0.95 -4.83 -7.50; Ru -2.16 3.53 7.99; Ru 2.16 3.53 -8.00; Ru -2.52 3.53 -8.00; Ru 2.53 3.53 7.99; Ru -3.72 0.11 8.48; Ru 3.73 0.11 -8.49; Ru 0.17 2.60 8.95; Ru -0.16 2.59 -8.95; Ru -1.37 -0.80 9.43; Ru 1.38 -0.80 -9.43; Ru -2.17 -3.29 8.95; Ru 2.18 -3.29 -8.95; Ru 2.51 -3.29 8.94; Ru -2.51 -3.29 -8.95; Ru -3.30 -0.80 -9.43; Ru 3.31 -0.80 9.43; Ru -5.64 0.11 -8.49; Ru 5.65 0.11 8.49; Ru -2.16 1.65 9.94; Ru 2.17 1.65 -9.94; Ru -2.51 1.65 -9.95; Ru 2.52 1.66 9.94; Ru 0.97 -1.77 10.46; Ru -0.96 -1.77 -10.47; Ru 0.18 -4.23 9.94; Ru -0.17 -4.23 -9.94; Ru -0.16 0.70 -10.99; Ru 0.17 0.70 10.99; Ru -6.05 -0.80 9.43; Ru 6.06 -0.80 -9.43; Ru -3.71 -1.77 10.46; Ru 3.72 -1.77 -10.47; Ru -1.37 4.11 10.46; Ru 1.38 4.11 -10.47; Ru -1.39 -2.64 11.33; Ru 1.40 -2.64 -11.33; Ru 0.95 3.24 11.33; Ru -0.94 3.24 -11.33; Ru -4.51 0.69 10.99; Ru 4.52 0.70 -10.99; Ru -2.23 -0.16 11.81; Ru 2.24 -0.16 -11.81; Ru -4.85 0.69 -10.99; Ru 4.86 0.69 10.99; Ru 2.46 -0.16 11.81; Ru -2.45 -0.16 -11.81; Ru -3.28 -2.64 -11.33; Ru 3.29 -2.64 11.33; Ru -1.20 2.23 12.44; Ru 1.21 2.23 -12.44; Ru 1.14 -3.65 12.44; Ru -1.13 -3.65 -12.44; Ru 0.00 -1.18 13.02; Ru 3.48 2.23 12.44; Ru -3.47 2.23 -12.44; Ru 0.12 5.72 11.81; Ru -0.11 5.72 -11.81; Ru -4.68 -1.18 13.02; Ru 4.69 -1.18 13.02"}, "run_times": ["relaxations with the learned potential PET-MAD, which propose the guest's sites, 4 runs (96 to 156 atoms): 93 to 418 s each on 16 vCPUs (AMD EPYC, Intel Xeon).", "r²SCAN relaxation, 13 runs (96 to 157 atoms): 79 to 905 s each on 8 vCPUs (AMD EPYC, Intel Xeon).", "r²SCAN single point, with a search for lower electronic states, in the DFT code, 3 runs (96 to 97 atoms): 659 to 976 s each on 8 vCPUs (AMD EPYC).", "PBEsol stresses of the perfect crystal, for its lattice, in the DFT code (2 atoms): 13 s on 16 vCPUs (AMD EPYC).", "PBEsol single point, with a search for lower electronic states, in the DFT code, 2 runs (96 to 97 atoms): 295 to 452 s each on 8 vCPUs (AMD EPYC).", "RPBE stresses of the perfect crystal, for its lattice, in the DFT code (2 atoms): 13 s on 16 vCPUs (AMD EPYC).", "RPBE single point, with a search for lower electronic states, in the DFT code, 2 runs (96 to 97 atoms): 255 to 383 s each on 8 vCPUs (AMD EPYC).", "r²SCAN single point, with a search for lower electronic states, in the DFT code (156 atoms): 1,541 s on 16 vCPUs (Intel Xeon).", "r²SCAN single point, with a search for lower electronic states, in the DFT code, 6 runs (156 to 157 atoms): 46 to 240 s each on one H200.", "PBEsol single point, with a search for lower electronic states, in the DFT code, 3 runs (156 to 157 atoms): 25 to 37 s each on one H200.", "RPBE single point, with a search for lower electronic states, in the DFT code (157 atoms): 553 s on 16 vCPUs (AMD EPYC).", "RPBE single point, with a search for lower electronic states, in the DFT code, 2 runs (156 atoms): 28 to 47 s each on one H200.", "r²SCAN relaxation, 4 runs (156 to 157 atoms): 35 to 79 s each on one H200.", "r²SCAN relaxation, in which at least one calculation stopped for want of memory, 3 runs: 2,116 to 4,174 s each on 16 vCPUs (AMD EPYC, Intel Xeon).", "r²SCAN relaxation, 3 runs (155 to 156 atoms): 1,273 to 2,641 s each on 32 vCPUs (Intel Xeon).", "r²SCAN single point, with a search for lower electronic states, in the DFT code (156 atoms): 251 s on one H100.", "r²SCAN single point, with a search for lower electronic states, in the DFT code (157 atoms): 8,199 s on 32 vCPUs (AMD EPYC).", "PBEsol single point, with a search for lower electronic states, in the DFT code, 2 runs (156 to 157 atoms): 633 to 1,118 s each on 32 vCPUs (AMD EPYC, Intel Xeon).", "RPBE single point, with a search for lower electronic states, in the DFT code, 2 runs (156 to 157 atoms): 734 to 2,816 s each on 32 vCPUs (AMD EPYC 9755, Intel Xeon)."]}